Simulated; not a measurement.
{"material": "Pnma TiSi(210) on P4₂/nmc HgI₂(001)", "family": "metals on semiconductors and insulators", "design": {"substrate": "HgI2", "film": "TiSi", "fit": 1}, "method": "One abrupt interface between two stoichiometric slabs in vacuum, at 0 K, with the film strained to the substrate. Indices are on the axes of each space group's standard setting. Each crystal was relaxed beforehand in r²SCAN+rVV10 in VASP. The learned potential PET-MAD ranked its faces and endings, and with D3 chose the arrangement, and but for magnetic metals and some other magnets set the film's thinning and inner displacements and each slab's far face, which DFT holds as they are. r²SCAN+rVV10 in our DFT code (PAW, 480 eV, dipole correction) relaxed up to 6 Å on each side of the interface, and the same atoms of each slab alone, for up to three pairs of endings. The values are those of the pair with the highest work of separation less the cost of its two cuts, which is the potential's less what the bare slabs gain in DFT. Band edges are those of the unstrained bulk crystals in HSE06, plus any spin–orbit shift from r²SCAN in VASP, lined up by the atoms' potentials in each slab's middle, and followed to the interface along any field there.", "check_against_measurements": {"summary": "The barriers were compared with published measurements on 249 pairs, whatever face was measured and with a pair's two barriers related by its measured gap, and were 0.45 eV off for electrons and 0.53 for holes (root mean square), with the largest misses on wide gaps. Their differences between two substrates under one metal beat predicting none, though for electrons only narrowly without the gaps of over 5 eV, but those between two metals on one substrate didn't: they were 0.44 eV off against 0.38, though 70% of those measured at 0.2 eV or more had the right sign. The works were compared with those of 62 pairs, mostly from liquid drops on ceramics or glass and then raised by 28% (the median by which the solid metals' calculated surface energies exceed their liquids' measured surface tensions), and were 0.76 J/m² too high on average, most of all on nitrides, SiC and diamond, and their differences were worse than predicting none (1.04 against 0.54 J/m²). The dipole is unchecked. Where two metals' barriers were calculated to differ by 0.65 eV or more, the measured difference was typically a third of that, so a ranking of metals is the calculation's, and may not hold in real contacts. The 25 electron barriers that were calculated at 0.6 eV or less, with 1.5 eV or more for holes, were 0.5 eV too low on average. About a fifth of the library was added after this comparison: most of its magnets, ordered alloys and semimetals, every crystal of over 24 atoms, and those with Pr, Nd or a noble gas. Eleven electron barriers with those metals, seven of them Cr's, were then 0.77 eV off, or 0.43 without Cr on BN, which was 2.2 eV too low. Three more were stopped unfinished.", "properties": {"electron barrier": {"bar": "missed, with an error in a change of substrate of 0.63 eV, against a bar of 0.40 and 1.31 for predicting no change", "least_change_taken_as_resolved": "0.65 eV"}, "hole barrier": {"bar": "missed, with an error in a change of substrate of 0.80 eV, against a bar of 0.40 and 1.71 for predicting no change", "least_change_taken_as_resolved": "0.8 eV"}}, "failed": {"a barrier's change between two metals on one substrate": "an error of 0.44 eV, against a bar of 0.40 and 0.38 for predicting no change", "work of separation": "an error in a change of 1.04 J/m², against a bar of 0.45 and 0.54 for predicting no change"}}, "known_limit": "Against measurements of liquid metals on crystals with a gap, this method's works of separation did worse than predicting no change. They are those of ideal, clean faces, and can be many times the measured ones, above all on diamond, SiC and nitrides.", "warnings": ["Nothing tests how far the two crystals would react in time, or whether this interface could be grown. Other faces, endings or oxygen contents can give very different values."], "caution": "Some of these results are doubtful; see the notes after them.", "substrate": {"formula": "HgI2", "space_group": "P4_2/nmc", "lattice_lengths_A": [4.403, 4.403, 12.571], "face": "(001)", "cells_in_the_ending": 1, "outer_planes_before_relaxing": "I, Hg at 1.8 Å", "on_the_relaxed_bare_face": "each element's outermost atom lies at a depth of 0.0 Å for I and 1.8 Å for Hg", "hse06_gap_eV": 1.77, "r2scan_rvv10_gap_without_spin_orbit_coupling_eV": 1.47, "spin_orbit_coupling_included": true, "bare_ionisation_energy_eV": 6.24, "bare_electron_affinity_eV": 4.47}, "film": {"formula": "TiSi", "space_group": "Pnma", "lattice_lengths_A": [6.5, 3.627, 4.988], "face": "(210)", "cells_in_the_ending": 1, "outer_planes_before_relaxing": "Ti₂Si₂, Ti₂Si₂ at 0.7 Å, Ti₂Si₂ at 2.5 Å", "on_the_relaxed_bare_face": "each element's outermost atom lies at a depth of 0.0 Å for Si and 0.4 Å for Ti", "note": "The lattice lengths are the unstrained crystal's, and the bare levels the strained film's.", "bare_work_function_eV": 4.46}, "fit": "2 cells of TiSi(210) on 5 of HgI₂(001), with [1-20] along [120], in 96.9 Å² and 140 atoms; the film is strained by +1.1% and −1.3% in the plane and +0.3% along its normal", "values": {"electron_barrier_eV": 0.49, "hole_barrier_eV": 1.28, "work_of_separation_J_per_m2": 0.68, "shortest_distance_across_A": 2.66, "interface_dipole_eV": -0.5}, "standard_errors": {}, "definitions": {"electron_barrier_eV": "The substrate's conduction edge less the Fermi level.", "hole_barrier_eV": "The Fermi level less the substrate's valence edge.", "work_of_separation_J_per_m2": "The energy to part the interface into two relaxed slabs, with the film still strained.", "shortest_distance_across_A": "The shortest distance between an atom of the substrate and one of the film.", "interface_dipole_eV": "How far joining raises the film's levels against the substrate's, from where a common vacuum level puts them."}, "search": ["the learned potential PET-MAD, with D3's dispersion, relaxed 32 placings, and has a work of separation of 0.84 J/m² for this one", "HgI₂ ends, before relaxing and in one cell of its face, in I, Hg at 1.8 Å", "TiSi ends, before relaxing and in one cell of its face, in Ti₂Si₂, Ti₂Si₂ at 0.7 Å, Ti₂Si₂ at 2.5 Å"], "other_endings": [], "bonding": "shortest distance across 2.66 Å (Ti–I, the film's atom first); contacts within 1.17 times their covalent radii and 0.7 Å of both atoms' shortest: Ti–I 6.2 per nm² at 2.66–3.20 Å, Si–Hg 1.0 per nm² at 2.69 Å, Si–I 1.0 per nm² at 2.70 Å, Ti–Hg 1.0 per nm² at 2.95 Å", "structure": {"cell_A": [[4.403, 8.805, 0.0], [-8.805, 4.403, 0.0], [0.0, 0.0, 50.4]], "symbols": "I Hg I I Hg I I Hg I I Hg I I Hg I I Hg I I Hg I I Hg I I Hg I I Hg I I Hg I I Hg I I Hg I I Hg I I Hg I I Hg I I Hg I I Hg I I Hg I I Hg I Si Si Ti Ti Ti Ti Si Si Si Si Ti Ti Ti Ti Si Si Si Si Ti Ti Ti Ti Si Si Si Si Ti Ti Ti Ti Si Si Si Si Ti Ti Ti Ti Si Si Si Si Ti Ti Ti Ti Si Si Si Si Ti Ti Ti Ti Si Si Si Si Ti Ti Ti Ti Si Si Si Si Ti Ti Ti Ti Si Si Si Si Ti Ti Ti Ti Si Si", "substrate_atoms": 60, "positions_from_the_learned_potential_A": [[-2.19, 4.4, 7.4], [-4.39, 4.4, 9.17], [-4.39, 6.6, 10.93], [-2.2, 4.4, 13.58], [-2.2, 6.6, 15.35], [-4.4, 6.6, 17.12], [-2.2, 4.4, 19.87], [-4.4, 4.4, 21.64], [-4.4, 6.6, 23.41], [-2.82, 4.52, 27.55], [-2.22, 5.63, 30.04], [-5.44, 6.62, 29.82], [-2.19, 8.8, 7.4], [-4.39, 8.8, 9.17], [-4.39, 11.0, 10.93], [-2.2, 8.81, 13.58], [-2.2, 11.01, 15.35], [-4.4, 11.01, 17.12], [-2.2, 8.81, 19.87], [-4.4, 8.81, 21.64], [-4.4, 11.01, 23.41], [-2.24, 7.96, 26.65], [-2.19, 10.55, 26.35], [-4.07, 11.87, 29.78], [-6.59, 4.4, 7.4], [-8.79, 4.4, 9.17], [0.01, 2.2, 10.93], [-6.6, 4.4, 13.58], [-6.6, 6.6, 15.35], [0.0, 2.2, 17.12], [-6.6, 4.4, 19.87], [0.0, 0.0, 21.64], [0.0, 2.2, 23.41], [-6.71, 4.36, 26.16], [1.32, 2.84, 27.91], [-0.95, 2.33, 30.49], [-6.59, 8.8, 7.4], [0.01, 4.4, 9.17], [0.01, 6.6, 10.93], [2.2, 4.4, 13.58], [2.2, 6.6, 15.35], [-0.0, 6.6, 17.12], [2.2, 4.4, 19.87], [0.0, 4.4, 21.64], [-0.0, 6.6, 23.41], [-6.16, 9.1, 26.13], [2.75, 6.88, 27.88], [1.04, 5.79, 30.03], [2.22, 8.8, 7.4], [0.01, 8.8, 9.17], [-4.39, 2.2, 10.93], [2.2, 8.81, 13.58], [-2.2, 2.2, 15.35], [0.0, 11.01, 17.12], [2.2, 8.81, 19.87], [0.0, 8.81, 21.64], [0.0, 11.01, 23.41], [1.66, 8.9, 26.21], [-1.03, 2.11, 26.99], [-0.46, 9.58, 29.82], [-3.97, 5.18, 43.0], [-2.66, 10.04, 43.0], [-3.9, 7.83, 42.58], [-4.99, 2.88, 42.58], [-1.94, 3.55, 42.13], [-0.78, 8.48, 42.13], [-1.93, 6.15, 42.27], [1.29, 10.04, 42.27], [-2.7, 7.57, 40.42], [-5.92, 3.67, 40.42], [-2.68, 10.17, 40.33], [-3.84, 5.25, 40.34], [-0.73, 5.9, 39.81], [-4.03, 2.05, 39.81], [-0.66, 8.5, 39.63], [-1.99, 3.66, 39.63], [-1.55, 9.98, 38.02], [-4.68, 6.05, 38.02], [-5.89, 3.77, 37.88], [-2.63, 7.64, 37.88], [0.46, 8.33, 37.37], [-2.81, 4.46, 37.37], [-3.89, 2.1, 37.26], [-0.76, 6.05, 37.23], [-4.75, 3.59, 35.64], [-3.45, 8.45, 35.63], [-4.69, 6.18, 35.48], [-1.42, 10.05, 35.45], [-2.74, 1.89, 35.0], [-1.62, 6.83, 34.91], [-2.71, 4.5, 34.83], [0.43, 8.43, 34.75], [-3.53, 5.97, 33.09], [-2.3, 10.88, 33.04], [-3.46, 8.55, 33.15], [-4.69, 3.68, 33.16], [-1.55, 4.26, 32.6], [-0.45, 9.24, 32.44], [-1.52, 6.93, 32.2], [-2.88, 2.09, 32.46], [0.43, 2.98, 43.0], [1.74, 7.83, 43.0], [0.51, 5.63, 42.58], [-0.59, 0.68, 42.58], [-6.34, 5.75, 42.13], [-5.19, 10.68, 42.13], [-6.34, 8.35, 42.27], [-3.12, 12.24, 42.27], [1.7, 5.37, 40.42], [-1.52, 1.47, 40.42], [1.72, 7.97, 40.33], [0.56, 3.05, 40.34], [-5.13, 8.11, 39.81], [-8.43, 4.25, 39.81], [-5.07, 10.7, 39.63], [-6.4, 5.86, 39.63], [2.85, 7.78, 38.02], [-0.28, 3.85, 38.02], [-1.49, 1.57, 37.88], [1.77, 5.44, 37.88], [-3.95, 10.53, 37.37], [-7.21, 6.66, 37.37], [-8.29, 4.3, 37.26], [-5.17, 8.24, 37.26], [-0.34, 1.39, 35.61], [0.94, 6.25, 35.56], [-0.29, 3.98, 35.46], [2.97, 7.86, 35.44], [-7.14, 4.09, 34.99], [-6.0, 9.03, 34.99], [-7.1, 6.7, 34.81], [-3.96, 10.63, 34.8], [0.93, 3.79, 33.1], [2.11, 8.65, 33.0], [0.91, 6.36, 32.95], [-0.24, 1.47, 33.09], [-5.93, 6.52, 32.54], [-4.79, 11.46, 32.52], [-5.81, 9.14, 32.41], [-7.14, 4.32, 32.38]], "relaxed_positions_A": [[-2.19, 4.4, 7.4], [-4.39, 4.4, 9.17], [-4.39, 6.6, 10.93], [-2.2, 4.4, 13.58], [-2.2, 6.6, 15.35], [-4.4, 6.6, 17.12], [-2.2, 4.4, 19.87], [-4.4, 4.4, 21.64], [-4.4, 6.6, 23.41], [-2.86, 4.4, 27.49], [-2.23, 5.56, 30.02], [-5.39, 6.56, 29.79], [-2.19, 8.8, 7.4], [-4.39, 8.8, 9.17], [-4.39, 11.0, 10.93], [-2.2, 8.81, 13.58], [-2.2, 11.01, 15.35], [-4.4, 11.01, 17.12], [-2.2, 8.81, 19.87], [-4.4, 8.81, 21.64], [-4.4, 11.01, 23.41], [-2.24, 7.92, 26.68], [-2.19, 10.52, 26.45], [-4.08, 11.87, 29.76], [-6.59, 4.4, 7.4], [-8.79, 4.4, 9.17], [0.01, 2.2, 10.93], [-6.6, 4.4, 13.58], [-6.6, 6.6, 15.35], [0.0, 2.2, 17.12], [-6.6, 4.4, 19.87], [0.0, 0.0, 21.64], [0.0, 2.2, 23.41], [-6.75, 4.31, 26.18], [1.33, 2.91, 28.0], [-1.02, 2.31, 30.51], [-6.59, 8.8, 7.4], [0.01, 4.4, 9.17], [0.01, 6.6, 10.93], [2.2, 4.4, 13.58], [2.2, 6.6, 15.35], [0.0, 6.6, 17.12], [2.2, 4.4, 19.87], [0.0, 4.4, 21.64], [0.0, 6.6, 23.41], [-6.14, 9.04, 26.06], [2.8, 6.8, 27.85], [0.94, 5.82, 29.85], [2.22, 8.8, 7.4], [0.01, 8.8, 9.17], [-4.39, 2.2, 10.93], [2.2, 8.81, 13.58], [-2.2, 2.2, 15.35], [0.0, 11.01, 17.12], [2.2, 8.81, 19.87], [0.0, 8.81, 21.64], [0.0, 11.01, 23.41], [1.72, 8.89, 26.22], [-0.96, 2.09, 27.03], [-0.53, 9.65, 29.82], [-3.98, 5.17, 43.02], [-2.67, 10.02, 43.02], [-3.91, 7.82, 42.6], [-5.0, 2.86, 42.6], [-1.95, 3.54, 42.15], [-0.79, 8.46, 42.16], [-1.94, 6.13, 42.29], [1.28, 10.02, 42.29], [-2.71, 7.55, 40.44], [-5.93, 3.66, 40.44], [-2.69, 10.16, 40.35], [-3.85, 5.24, 40.36], [-0.74, 5.89, 39.83], [-4.04, 2.04, 39.83], [-0.67, 8.48, 39.66], [-2.0, 3.64, 39.65], [-1.56, 9.96, 38.04], [-4.69, 6.04, 38.04], [-5.9, 3.75, 37.9], [-2.64, 7.63, 37.9], [0.45, 8.31, 37.39], [-2.82, 4.44, 37.39], [-3.89, 2.08, 37.26], [-0.78, 6.03, 37.24], [-4.74, 3.6, 35.66], [-3.46, 8.47, 35.65], [-4.69, 6.19, 35.48], [-1.42, 10.05, 35.47], [-2.72, 1.92, 34.98], [-1.62, 6.86, 34.95], [-2.71, 4.52, 34.83], [0.45, 8.44, 34.76], [-3.53, 6.0, 33.09], [-2.29, 10.91, 33.05], [-3.48, 8.58, 33.15], [-4.67, 3.71, 33.16], [-1.54, 4.29, 32.59], [-0.47, 9.26, 32.45], [-1.53, 6.92, 32.23], [-2.92, 2.1, 32.41], [0.42, 2.97, 43.02], [1.73, 7.82, 43.02], [0.5, 5.62, 42.6], [-0.6, 0.66, 42.6], [-6.35, 5.74, 42.15], [-5.19, 10.66, 42.16], [-6.35, 8.33, 42.29], [-3.13, 12.22, 42.29], [1.69, 5.35, 40.44], [-1.52, 1.46, 40.44], [1.72, 7.96, 40.35], [0.55, 3.04, 40.36], [-5.14, 8.09, 39.83], [-8.44, 4.24, 39.83], [-5.08, 10.69, 39.66], [-6.4, 5.84, 39.65], [2.85, 7.76, 38.04], [-0.28, 3.83, 38.04], [-1.5, 1.55, 37.9], [1.76, 5.42, 37.9], [-3.96, 10.51, 37.39], [-7.22, 6.64, 37.39], [-8.3, 4.28, 37.26], [-5.18, 8.23, 37.27], [-0.33, 1.4, 35.64], [0.94, 6.26, 35.6], [-0.3, 3.98, 35.46], [2.98, 7.86, 35.45], [-7.14, 4.11, 34.99], [-6.0, 9.06, 34.99], [-7.1, 6.72, 34.82], [-3.95, 10.65, 34.81], [0.93, 3.8, 33.07], [2.1, 8.67, 32.99], [0.9, 6.37, 33.0], [-0.22, 1.47, 33.12], [-5.91, 6.54, 32.56], [-4.8, 11.48, 32.52], [-5.82, 9.15, 32.38], [-7.14, 4.33, 32.37]], "largest_force_eV_per_A": 0.037}, "notes_on_the_results": {"warnings": ["The joined cell has rearranged, moving an atom of Hg in HgI₂ by 2.3 Å, and another search could end elsewhere.", "The crystals have begun to react or mix, and the values include that. These atoms have lost at least half of their shortest bonds to their own crystal, and are bonded to the other: 2 I of HgI₂ (from Hg to Ti)."]}, "run_times": ["structure search with the learned potential PET-MAD and D3 (140 atoms): 310 s on 16 vCPUs (AMD EPYC).", "r²SCAN+rVV10 potentials and edges of a bulk crystal in our DFT code (6 atoms): 5 s on 16 vCPUs (AMD EPYC).", "HSE06 band edges of a bulk crystal in our DFT code (6 atoms): 13 s on 16 vCPUs (AMD EPYC).", "r²SCAN+rVV10 relaxation of a slab in our DFT code, 3 runs (60 to 140 atoms): 50 to 704 s each on 16 vCPUs (Intel Xeon).", "r²SCAN+rVV10 single point of a slab in our DFT code (140 atoms): 377 s on 60 vCPUs (Intel Xeon).", "r²SCAN+rVV10 single point of a slab in our DFT code, 2 runs (60 to 80 atoms): 37 to 80 s each on 16 vCPUs (AMD EPYC)."]}